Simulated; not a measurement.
{"property": "segregation of a dopant, solute or vacancy to a planar fault", "host": "BP", "host_structure": "zinc-blende", "fault": "coherent twin boundary on (1 1 1)", "guest": "Be on a site of B, at a charge of −1", "series": ["Guests on sites of B at the coherent twin boundary on (1 1 1) in zinc-blende BP"], "definition": "A segregation energy is that of the cell with the guest at a site, less that with it at the reference, 8.8 Å from the fault's middle. A negative one means that the fault binds the guest. The twin is a rotated one, which keeps the crystal's polarity. The cell has a uniform background of opposite charge, and no free carriers. The record is for this charge alone, which needn't be the stable one. The fault is polar: in r²SCAN an electron's potential energy steps by −0.045 eV across it, as the height rises towards the cation face. So a negative guest lies 0.045 eV higher anywhere below the fault, until free carriers screen the step. Its energies are shifted to count from the crystal on the other side, with the repeated cell's own field taken out. Every method takes r²SCAN's step, so they agree more than they otherwise would. ", "method": "r²SCAN in VASP 6.6.1, with plane waves and PAW, in a fixed periodic cell of 336 sites, in which the faults lie 18 Å apart and the guest 11.1 Å from its images. The learned potential PET-MAD, which knows no charge, relaxed 24 starts, with the guest or its neighbours pushed off each site. r²SCAN relaxed every atom, from each ideal site, shaken and without symmetry. It took the PAW files P, B and Be, and our own optimiser moved the atoms. Any Bader charges are critic2's, on VASP's grid, and any moments are within the PAW spheres. The plane waves had a cutoff of 400 eV, with Gaussian smearing of 0.01 eV, and energies are taken to zero width. The k-mesh was 2×2×1, shifted off Γ. Each final structure was run with and without spin, unless it had closed shells and a gap of over 0.4 eV, and the lower state kept. HSE06 and PBEsol repeated the main sites as single points on r²SCAN's structures, at 400 and 400 eV. The structures were scaled by 0.998 for PBEsol, which brings the pure host to that functional's own volume. HSE06 began from r²SCAN's spin, at the one k-point (¼, ¼, ¼) and with a coarser grid for the orbitals, and its energies add r²SCAN's change from those to its own mesh and grid. There is no spin–orbit coupling, and no vibration or temperature. Neighbours are listed out to 2.39 Å, or to 1.22 times the nearest one's distance if that is more. The clean fault's and the perfect crystal's values are from smaller cells, with their own meshes and cutoffs. VASP's warning BRMIX is harmless where it comes from starting a charged cell with neutral atoms' densities.", "known_errors": "No segregation energy has been checked against a measurement. Wider or longer cells moved ten guests' energies by 0.003 eV (3%) on average, and at most by 0.019. A search with about three times the starts, and harder shakes, changed one of 32 cases drawn at random by over 0.01 eV: an interstitial H, by 0.08. None of those guests had a lone pair. Any checks and tests that are quoted were made in another program, our DFT code, on like cells. On 33 cases in semiconductors, the two programs' segregation energies differed on average by 0.005 eV (2%) in r²SCAN and 0.004 (2%) in HSE06, and at most by 0.04 of 1.5 eV.", "segregation_energy_on_the_site_nearest_the_fault's_middle_eV": {"r2SCAN": -0.026, "HSE06": -0.027, "PBEsol": -0.025}, "agreement": "The methods agree on the sign. They span 0.002, or 8% of their mean size.", "lowest_site_near_the_fault": {"height_ang": 1.65, "segregation_energy_eV": {"r2SCAN": -0.05, "HSE06": -0.049, "PBEsol": -0.05}}, "sites": [{"height_ang": -0.99, "segregation_energy_eV": {"r2SCAN": -0.026, "HSE06": -0.027, "PBEsol": -0.025}, "r2SCAN": {"without_the_guest": {"stacking": "hexagonal", "neighbours_ang": "3 P at 1.963, 1 P at 1.986"}, "neighbours_ang": "3 P at 2.038, 1 P at 2.062", "move_off_the_site_ang": 0.0, "bader_charge_e": 1.5, "gap_on_a_mesh_that_misses_the_band_edges_eV": 1.2}}, {"height_ang": 1.65, "segregation_energy_eV": {"r2SCAN": -0.05, "HSE06": -0.049, "PBEsol": -0.05}, "r2SCAN": {"without_the_guest": {"stacking": "cubic", "neighbours_ang": "4 P at 1.963"}, "neighbours_ang": "4 P at 2.042", "move_off_the_site_ang": 0.01, "bader_charge_e": 1.5, "gap_on_a_mesh_that_misses_the_band_edges_eV": 1.2}}, {"height_ang": -3.61, "segregation_energy_eV": {"r2SCAN": 0.052}, "r2SCAN": {"without_the_guest": {"stacking": "cubic", "neighbours_ang": "4 P at 1.962"}, "neighbours_ang": "4 P at 2.035", "move_off_the_site_ang": 0.01, "bader_charge_e": 1.5, "gap_on_a_mesh_that_misses_the_band_edges_eV": 1.22}}, {"height_ang": 4.26, "segregation_energy_eV": {"r2SCAN": 0.005}, "r2SCAN": {"without_the_guest": {"stacking": "cubic", "neighbours_ang": "4 P at 1.962"}, "neighbours_ang": "3 P at 2.035, 1 P at 2.040", "move_off_the_site_ang": 0.0, "bader_charge_e": 1.5, "gap_on_a_mesh_that_misses_the_band_edges_eV": 1.22}}, {"height_ang": 6.88, "segregation_energy_eV": {"r2SCAN": 0.001}, "r2SCAN": {"without_the_guest": {"stacking": "cubic", "neighbours_ang": "4 P at 1.962"}, "neighbours_ang": "4 P at 2.037", "move_off_the_site_ang": 0.0, "bader_charge_e": 1.5, "gap_on_a_mesh_that_misses_the_band_edges_eV": 1.21}}, {"height_ang": -8.84, "role": "the reference", "stands_at_eV": 0.045, "r2SCAN": {"without_the_guest": {"stacking": "cubic", "neighbours_ang": "4 P at 1.962"}, "neighbours_ang": "4 P at 2.037", "move_off_the_site_ang": 0.0, "bader_charge_e": 1.5, "gap_on_a_mesh_that_misses_the_band_edges_eV": 1.2}}], "clean_fault_r2SCAN": {"energy_mJ_per_m2": 18.8, "expansion_along_the_normal_ang": 0.023, "volume_for_each_site_ang3": 11.65}, "perfect_crystal_r2SCAN": {"space_group": "F-43m (216)", "unstrained_cell_to_which_the_indices_refer": {"a_ang": 4.532, "b_ang": 4.532, "c_ang": 4.532, "alpha": 90.0, "beta": 90.0, "gamma": 90.0}, "bulk_modulus_at_fixed_shape_and_sites_GPa": 170, "unstrained_gap_on_its_own_denser_mesh_eV": 1.44}, "structures_r2SCAN": {"about": "The atoms are those nearest the guest, in Å from it, with z along the fault's normal.", "cell_ang": [[9.614, -5.551, 0.0], [0.0, 11.101, 0.0], [0.0, 0.0, 36.678]], "at_a_height_of_-0.99_ang": ["Be 0.000 0.000 0.000", "P 1.663 0.960 -0.684", "P 0.000 -1.920 -0.684", "P -1.663 0.960 -0.684", "P 0.000 0.000 2.062", "B 1.626 2.790 -0.013", "B -1.603 -2.803 -0.013", "B 1.604 -2.803 -0.013", "B -3.229 0.013 -0.013", "B -1.626 2.790 -0.013", "B 3.230 0.013 -0.013", "B 1.623 0.937 -2.635", "B 0.000 -1.875 -2.635", "B -1.623 0.937 -2.635", "B 1.606 0.927 2.670", "B -1.606 0.927 2.671", "B 0.000 -1.855 2.670"], "at_the_reference": ["Be 0.000 0.000 0.000", "P 1.663 0.960 -0.678", "P 0.001 -1.920 -0.678", "P -1.663 0.961 -0.678", "P 0.001 0.000 2.040", "B -3.227 0.011 -0.008", "B -1.603 -2.802 -0.008", "B -1.623 2.791 -0.008", "B 1.625 2.790 -0.008", "B 3.229 0.011 -0.008", "B 1.606 -2.801 -0.008", "B -1.605 -0.927 2.645", "B 0.001 -1.874 -2.631", "B -1.623 0.937 -2.631", "B 1.624 0.938 -2.631", "B 1.607 -0.928 2.645", "B 0.001 1.855 2.645"]}, "run_times": ["r²SCAN relaxation of the perfect crystal, in VASP (2 atoms): 55 s on 16 vCPUs (Intel Xeon).", "r²SCAN relaxation of a fault, with single points of it and of the perfect crystal, in VASP, 2 runs (28 to 52 atoms): 239 to 686 s each on 32 vCPUs (AMD EPYC, Intel Xeon).", "a search of a guest's sites and forms on the learned potential PET-MAD (336 atoms): 212 s on 16 vCPUs (AMD EPYC).", "r²SCAN runs of the wide cell without a guest, in VASP, 2 runs (336 atoms): 1,131 to 25,003 s each on 32 vCPUs (AMD EPYC).", "r²SCAN relaxation and single point of a guest at one site, in VASP, 6 runs (336 atoms): 2,869 to 8,317 s each on 32 vCPUs (AMD EPYC, Intel Xeon).", "HSE06 single points on r²SCAN's structures, in VASP, 3 runs (336 atoms): 2,554 to 3,682 s each on 32 vCPUs (AMD EPYC).", "PBEsol search for the perfect crystal's volume, in VASP (2 atoms): 14 s on 16 vCPUs (AMD EPYC).", "PBEsol single points on r²SCAN's structures, in VASP, 3 runs (336 atoms): 1,115 to 1,560 s each on 32 vCPUs (AMD EPYC, Intel Xeon)."]}